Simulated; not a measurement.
{"material": "P-1 Mg₂V₂O₇(001) on Fm-3m PbS(110)", "family": "junctions of semiconductors and insulators", "design": {"substrate": "PbS", "film": "Mg2V2O7", "fit": 1}, "method": "One abrupt interface between two stoichiometric slabs in vacuum, at 0 K, with the film strained to the substrate. Indices are on the axes of each space group's standard setting. Each crystal was relaxed beforehand in r²SCAN+rVV10 in VASP. The learned potential PET-MAD ranked its faces and endings, and with D3 chose the arrangement, and but for magnetic metals and some other magnets set the film's thinning and inner displacements and each slab's far face, which DFT holds as they are. r²SCAN+rVV10 in our DFT code (PAW, 480 eV, dipole correction) relaxed up to 6 Å on each side of the interface, and the same atoms of each slab alone, for up to three pairs of endings. The values are those of the pair with the highest work of separation less the cost of its two cuts, which is the potential's less what the bare slabs gain in DFT. Band edges are those of the unstrained bulk crystals in HSE06, plus any spin–orbit shift, lined up by the atoms' potentials in each slab's middle, and followed to the interface along any field there. The spin–orbit shifts of PbS are HSE06's own, on that build. They're how far the whole zone's edges move, against the mean potential, when the coupling is turned on.", "check_against_measurements": {"summary": "The valence offsets were compared with published measurements on 103 pairs, whatever face was measured, and the conduction offsets on 40, many of them derived from measured gaps. They were 0.91 and 0.93 eV off (root mean square). Half of the valence offsets were within 0.38 eV, but 19 missed by over 1 eV, and the worst by 3.9 eV. Sorted afterwards, those with a face that is said to be made neutral by a partly filled plane, or with a warning of a field, did no better than predicting no change, and those with a gap of over 6 eV were about 1.2 eV off. The work and the dipole are unchecked. About a fifth of the library was added after this comparison: most of its magnets, ordered alloys and semimetals, every crystal of over 24 atoms, and those with Pr, Nd or a noble gas.", "properties": {"valence offset": {"bar": "missed, with a mean error in a change of 0.92 eV, against a bar of 0.35 and 1.76 for predicting no change", "least_change_taken_as_resolved": "0.95 eV"}, "conduction offset": {"bar": "missed, with a mean error in a change of 0.70 eV, against a bar of 0.35 and 1.42 for predicting no change", "least_change_taken_as_resolved": "0.95 eV"}}}, "known_limit": "Our DFT code often warns that a k-mesh, which is shifted off Γ, lacks the crystal's symmetry. For 107 bulk crystals with that warning, the HSE06 gaps were within 0.1 eV of VASP's. Its effect on the slabs is untested.", "warnings": ["Nothing tests how far the two crystals would react in time, or whether this interface could be grown. Other faces, endings or oxygen contents can give very different values."], "caution": "Some of these results are doubtful; see the notes after them.", "substrate": {"formula": "PbS", "space_group": "Fm-3m", "lattice_lengths_A": [5.944, 5.944, 5.944], "face": "(110)", "cells_in_the_ending": 1, "outer_planes_before_relaxing": "PbS, PbS at 2.1 Å", "on_the_relaxed_bare_face": "each element's outermost atom lies at a depth of 0.0 Å for Pb and 0.1 Å for S", "hse06_gap_eV": 0.3, "r2scan_rvv10_gap_without_spin_orbit_coupling_eV": 0.59, "spin_orbit_coupling_included": true, "bare_ionisation_energy_eV": 4.55, "bare_electron_affinity_eV": 4.25}, "film": {"formula": "Mg2V2O7", "space_group": "P-1", "lattice_lengths_A": [4.923, 5.367, 10.513], "face": "(001)", "cells_in_the_ending": 1, "outer_planes_before_relaxing": "O₂, Mg at 0.4 Å, V at 0.9 Å, O₂ at 1.8 Å", "on_the_relaxed_bare_face": "each element's outermost atom lies at a depth of 0.0 Å for O, 0.6 Å for Mg and 1.0 Å for V", "note": "The lattice lengths are the unstrained crystal's, and the bare levels the strained film's.", "hse06_gap_eV": 4.22, "r2scan_rvv10_gap_without_spin_orbit_coupling_eV": 3.02, "spin_orbit_coupling_included": false, "bare_ionisation_energy_eV": 8.38, "bare_electron_affinity_eV": 4.16}, "fit": "4 cells of Mg₂V₂O₇(001) on 4 of PbS(110), with [010] along [1-1-1], in 99.9 Å² and 264 atoms; the film is strained by +0.4% and −4.7% in the plane and +1.6% along its normal", "values": {"valence_offset_eV": -3.6, "conduction_offset_eV": 0.32, "work_of_separation_J_per_m2": 0.37, "shortest_distance_across_A": 2.59, "interface_dipole_eV": 0.23, "alignment": "straddling (type I), with the lower conduction edge in PbS and the higher valence edge in PbS"}, "standard_errors": {"valence_offset_eV": 0.2, "conduction_offset_eV": 0.2, "interface_dipole_eV": 0.2}, "definitions": {"valence_offset_eV": "The film's valence edge less the substrate's.", "conduction_offset_eV": "The film's conduction edge less the substrate's.", "work_of_separation_J_per_m2": "The energy to part the interface into two relaxed slabs, with the film still strained.", "shortest_distance_across_A": "The shortest distance between an atom of the substrate and one of the film.", "interface_dipole_eV": "How far joining raises the film's levels against the substrate's, from where a common vacuum level puts them.", "standard_errors": "Rough allowances for tied endings, a field in a slab, charge in r²SCAN's bands or a semimetal's gap on the k-mesh. They aren't statistical, and leave out the method's own error."}, "search": ["the learned potential PET-MAD, with D3's dispersion, relaxed 32 placings, and has a work of separation of 0.48 J/m² for this one", "PbS ends, before relaxing and in one cell of its face, in PbS, PbS at 2.1 Å", "Mg₂V₂O₇ ends, before relaxing and in one cell of its face, in O₂, Mg at 0.4 Å, V at 0.9 Å, O₂ at 1.8 Å"], "other_endings": [], "bonding": "shortest distance across 2.59 Å (Mg–S, the film's atom first); contacts within 1.17 times their covalent radii and 0.7 Å of both atoms' shortest: Mg–S 1.0 per nm² at 2.59 Å, Mg–Pb 1.0 per nm² at 3.35 Å", "structure": {"cell_A": [[8.407, 5.944, 0.0], [-8.407, 5.944, 0.0], [0.0, 0.0, 57.6]], "symbols": "Pb S Pb S Pb S Pb S Pb S Pb S Pb S Pb S Pb S Pb S Pb S Pb S Pb S Pb S Pb S Pb S Pb S Pb S Pb S Pb S Pb S Pb S Pb S Pb S Pb S Pb S Pb S Pb S Pb S Pb S Pb S Pb S Pb S Pb S Pb S Pb S Pb S Pb S Pb S Pb S Pb S Pb S Pb S Pb S O O Mg V O O O V Mg O O O O Mg V O O O V Mg O O O O Mg V O O O V Mg O O O O Mg V O O O V Mg O O O O Mg V O O O V Mg O O O O Mg V O O O V Mg O O O O Mg V O O O V Mg O O O O Mg V O O O V Mg O O O O Mg V O O O V Mg O O O O Mg V O O O V Mg O O O O Mg V O O O V Mg O O O O Mg V O O O V Mg O O O O Mg V O O O V Mg O O O O Mg V O O O V Mg O O O O Mg V O O O V Mg O O O O Mg V O O O V Mg O O", "substrate_atoms": 88, "positions_from_the_learned_potential_A": [[-4.2, 6.17, 7.28], [-4.21, 8.83, 7.36], [-2.1, 8.96, 9.2], [-2.1, 5.98, 9.13], [-4.2, 6.03, 11.5], [-4.2, 8.81, 11.53], [-2.1, 8.92, 13.52], [-2.1, 5.94, 13.52], [-4.2, 5.94, 15.63], [4.2, 2.97, 15.63], [-2.1, 8.92, 17.73], [-2.1, 5.94, 17.73], [-4.2, 5.94, 19.83], [4.2, 2.97, 19.83], [-2.1, 8.92, 21.93], [-2.1, 5.94, 21.93], [-4.2, 5.98, 24.04], [-4.22, 8.82, 23.87], [-2.14, 9.0, 26.16], [-2.08, 6.02, 26.08], [-4.16, 6.31, 28.16], [4.27, 3.07, 28.07], [0.0, 0.22, 7.28], [-0.0, 2.88, 7.36], [2.1, 3.02, 9.2], [-6.3, 5.98, 9.13], [-0.0, 0.08, 11.5], [0.0, 2.87, 11.53], [2.1, 2.97, 13.52], [-6.3, 5.94, 13.52], [0.0, 0.0, 15.63], [0.0, 2.97, 15.63], [2.1, 2.97, 17.73], [-6.3, 5.94, 17.73], [0.0, 0.0, 19.83], [0.0, 2.97, 19.83], [2.1, 2.97, 21.93], [-6.3, 5.94, 21.93], [0.02, 0.1, 24.07], [-0.06, 2.9, 23.99], [2.12, 3.03, 26.26], [-6.34, 6.04, 26.31], [0.01, 11.52, 28.36], [0.12, 3.1, 28.14], [0.0, 6.17, 7.28], [-0.0, 8.83, 7.36], [2.1, 8.96, 9.2], [2.1, 5.98, 9.13], [-0.0, 6.03, 11.5], [0.0, 8.81, 11.53], [2.1, 8.92, 13.52], [2.1, 5.94, 13.52], [0.0, 5.94, 15.63], [0.0, 8.92, 15.63], [2.1, 8.92, 17.73], [2.1, 5.94, 17.73], [0.0, 5.94, 19.83], [0.0, 8.92, 19.83], [2.1, 8.92, 21.93], [2.1, 5.94, 21.93], [-0.04, 6.02, 24.01], [-0.01, 8.85, 23.86], [2.08, 9.01, 26.17], [2.16, 6.03, 26.25], [0.07, 5.83, 28.05], [-0.02, 8.9, 27.93], [4.2, 6.17, 7.28], [4.2, 8.83, 7.36], [-2.1, 3.02, 9.2], [6.31, 5.98, 9.13], [4.2, 6.03, 11.5], [4.21, 8.81, 11.53], [-2.1, 2.97, 13.52], [6.3, 5.94, 13.52], [4.2, 5.94, 15.63], [-4.2, 2.97, 15.63], [-2.1, 2.97, 17.73], [6.3, 5.94, 17.73], [4.2, 5.94, 19.83], [-4.2, 2.97, 19.83], [-2.1, 2.97, 21.93], [6.3, 5.94, 21.93], [4.2, 6.01, 23.97], [4.26, 8.82, 23.92], [-2.04, 3.02, 26.37], [6.38, 6.04, 26.43], [4.19, 6.24, 28.27], [3.96, 9.02, 28.19], [-4.24, 5.93, 50.32], [-6.92, 6.39, 50.02], [-2.52, 5.21, 49.67], [-5.43, 6.5, 49.29], [-5.15, 8.08, 48.69], [-2.45, 6.5, 48.27], [-5.3, 5.76, 47.63], [-6.09, 4.31, 46.95], [-5.12, 7.54, 46.47], [3.43, 9.24, 46.15], [-3.21, 7.68, 45.99], [-2.95, 4.76, 45.11], [-5.38, 6.09, 44.92], [-7.33, 6.34, 44.64], [-4.22, 5.17, 44.09], [-4.92, 3.66, 43.39], [-3.69, 6.0, 42.77], [-3.26, 8.77, 42.65], [1.28, 1.33, 41.81], [-3.7, 7.33, 41.34], [-5.63, 7.28, 41.11], [2.39, 9.86, 40.81], [-3.44, 8.98, 40.08], [-3.83, 5.62, 39.79], [-5.76, 5.57, 39.56], [-2.33, 5.62, 39.09], [2.2, 10.07, 38.25], [-5.76, 6.9, 38.13], [3.88, 3.29, 37.51], [-5.24, 7.73, 36.81], [2.08, 9.53, 36.26], [-4.08, 6.82, 35.94], [-4.43, 3.66, 35.78], [-6.26, 5.23, 34.95], [-2.36, 5.09, 34.72], [-4.33, 5.32, 34.61], [-3.47, 8.39, 33.84], [-4.13, 6.8, 33.2], [-6.87, 6.59, 32.71], [-4.16, 4.58, 31.7], [-4.03, 6.21, 31.48], [3.54, 8.93, 30.79], [-2.57, 6.49, 30.66], [-5.29, 6.75, 30.43], [-0.03, 8.9, 50.32], [-2.72, 9.36, 50.02], [1.69, 8.18, 49.67], [-1.22, 9.47, 49.29], [-0.95, 11.05, 48.69], [1.75, 9.47, 48.27], [-1.1, 8.74, 47.63], [-1.88, 7.28, 46.95], [-0.92, 10.51, 46.47], [-0.78, 6.27, 46.15], [0.99, 10.65, 45.99], [1.26, 7.74, 45.11], [-1.18, 9.06, 44.92], [-3.13, 9.31, 44.64], [-0.02, 8.15, 44.09], [-0.72, 6.64, 43.39], [0.51, 8.97, 42.77], [-7.46, 5.8, 42.65], [5.48, 4.3, 41.81], [0.51, 10.3, 41.34], [-1.43, 10.25, 41.11], [-1.82, 6.88, 40.81], [-7.64, 6.01, 40.08], [0.38, 8.59, 39.79], [-1.56, 8.54, 39.56], [1.88, 8.6, 39.09], [-2.0, 7.1, 38.25], [-1.56, 9.87, 38.13], [-0.32, 0.32, 37.51], [-1.04, 10.7, 36.81], [-2.13, 6.56, 36.26], [0.08, 9.73, 35.97], [-0.21, 6.66, 35.78], [-2.07, 8.14, 34.75], [1.81, 8.11, 34.68], [-0.14, 8.37, 34.43], [-7.52, 5.72, 33.94], [0.12, 10.21, 33.24], [-3.02, 9.04, 32.4], [-0.2, 7.92, 32.21], [0.14, 9.49, 31.6], [-0.72, 6.33, 31.29], [1.61, 9.58, 30.83], [-1.05, 10.2, 30.62], [6.27, 7.42, 50.32], [3.58, 7.87, 50.02], [-0.41, 0.75, 49.67], [5.08, 7.99, 49.29], [-3.05, 3.62, 48.69], [-0.35, 2.04, 48.27], [5.21, 7.25, 47.63], [4.42, 5.79, 46.95], [-3.02, 3.08, 46.47], [5.53, 4.78, 46.15], [-1.11, 3.22, 45.99], [7.56, 6.25, 45.11], [5.12, 7.58, 44.92], [3.18, 7.82, 44.64], [6.29, 6.66, 44.09], [5.59, 5.15, 43.39], [-1.59, 1.54, 42.77], [-1.15, 4.31, 42.65], [3.38, 8.76, 41.81], [-1.59, 2.87, 41.34], [-3.53, 2.82, 41.11], [4.49, 5.4, 40.81], [-1.34, 4.53, 40.08], [6.68, 7.1, 39.79], [4.75, 7.05, 39.56], [-0.22, 1.17, 39.09], [4.3, 5.61, 38.25], [4.75, 8.39, 38.13], [-2.43, 4.77, 37.51], [-3.14, 3.27, 36.81], [4.18, 5.07, 36.26], [-2.01, 2.31, 35.97], [6.07, 5.16, 35.79], [4.2, 6.69, 34.8], [-0.27, 0.71, 34.75], [6.15, 6.79, 34.51], [-1.3, 4.09, 33.85], [-2.11, 2.62, 33.2], [3.33, 7.87, 32.46], [6.11, 6.08, 32.5], [-1.98, 1.62, 31.7], [5.54, 4.64, 31.31], [-0.49, 1.57, 30.95], [5.27, 7.82, 30.54], [2.07, 4.45, 50.32], [-0.62, 4.9, 50.02], [3.79, 3.72, 49.67], [0.88, 5.02, 49.29], [1.15, 6.59, 48.69], [3.85, 5.01, 48.27], [1.0, 4.28, 47.63], [0.22, 2.82, 46.95], [1.18, 6.05, 46.47], [1.33, 1.81, 46.15], [3.09, 6.19, 45.99], [3.36, 3.28, 45.11], [0.92, 4.61, 44.92], [-1.03, 4.85, 44.64], [2.09, 3.69, 44.09], [1.39, 2.18, 43.39], [2.61, 4.51, 42.77], [3.05, 7.28, 42.65], [-0.82, 5.79, 41.81], [2.61, 5.84, 41.34], [0.67, 5.79, 41.11], [0.29, 2.43, 40.81], [2.87, 7.5, 40.08], [2.48, 4.13, 39.79], [0.55, 4.08, 39.56], [3.98, 4.14, 39.09], [0.1, 2.64, 38.25], [0.54, 5.41, 38.13], [1.78, 7.75, 37.51], [1.07, 6.24, 36.81], [-0.03, 2.1, 36.26], [2.21, 5.28, 35.98], [1.89, 2.22, 35.8], [0.04, 3.67, 34.79], [3.91, 3.56, 34.61], [1.96, 3.92, 34.54], [2.87, 7.1, 33.83], [2.11, 5.55, 33.21], [-0.76, 4.89, 32.52], [1.91, 3.41, 31.68], [2.21, 5.03, 31.47], [1.44, 1.66, 31.06], [3.74, 5.22, 30.8], [1.05, 5.82, 30.49]], "relaxed_positions_A": [[-4.2, 6.17, 7.28], [-4.21, 8.83, 7.36], [-2.1, 8.96, 9.2], [-2.1, 5.98, 9.13], [-4.2, 6.03, 11.5], [-4.2, 8.81, 11.53], [-2.1, 8.92, 13.52], [-2.1, 5.94, 13.52], [-4.2, 5.94, 15.63], [4.2, 2.97, 15.63], [-2.1, 8.92, 17.73], [-2.1, 5.94, 17.73], [-4.2, 5.94, 19.83], [4.2, 2.97, 19.83], [-2.1, 8.92, 21.93], [-2.1, 5.94, 21.93], [-4.2, 5.99, 23.98], [-4.22, 8.84, 23.87], [-2.13, 9.01, 26.15], [-2.07, 6.02, 26.08], [-4.14, 6.3, 28.11], [4.27, 3.06, 28.11], [0.0, 0.22, 7.28], [-0.0, 2.88, 7.36], [2.1, 3.02, 9.2], [-6.3, 5.98, 9.13], [-0.0, 0.08, 11.5], [0.0, 2.87, 11.53], [2.1, 2.97, 13.52], [-6.3, 5.94, 13.52], [0.0, 0.0, 15.63], [0.0, 2.97, 15.63], [2.1, 2.97, 17.73], [-6.3, 5.94, 17.73], [0.0, 0.0, 19.83], [0.0, 2.97, 19.83], [2.1, 2.97, 21.93], [-6.3, 5.94, 21.93], [0.02, 0.1, 24.01], [-0.06, 2.9, 24.01], [2.14, 3.03, 26.25], [-6.33, 6.04, 26.31], [0.04, 11.57, 28.29], [0.12, 3.11, 28.14], [0.0, 6.17, 7.28], [-0.0, 8.83, 7.36], [2.1, 8.96, 9.2], [2.1, 5.98, 9.13], [-0.0, 6.03, 11.5], [0.0, 8.81, 11.53], [2.1, 8.92, 13.52], [2.1, 5.94, 13.52], [0.0, 5.94, 15.63], [0.0, 8.92, 15.63], [2.1, 8.92, 17.73], [2.1, 5.94, 17.73], [0.0, 5.94, 19.83], [0.0, 8.92, 19.83], [2.1, 8.92, 21.93], [2.1, 5.94, 21.93], [-0.03, 6.04, 23.97], [-0.01, 8.85, 23.87], [2.08, 9.02, 26.15], [2.15, 6.04, 26.27], [0.04, 5.84, 28.01], [-0.02, 8.92, 27.93], [4.2, 6.17, 7.28], [4.2, 8.83, 7.36], [-2.1, 3.02, 9.2], [6.31, 5.98, 9.13], [4.2, 6.03, 11.5], [4.21, 8.81, 11.53], [-2.1, 2.97, 13.52], [6.3, 5.94, 13.52], [4.2, 5.94, 15.63], [-4.2, 2.97, 15.63], [-2.1, 2.97, 17.73], [6.3, 5.94, 17.73], [4.2, 5.94, 19.83], [-4.2, 2.97, 19.83], [-2.1, 2.97, 21.93], [6.3, 5.94, 21.93], [4.2, 6.01, 23.93], [4.26, 8.83, 23.93], [-2.02, 3.02, 26.32], [6.39, 6.05, 26.42], [4.2, 6.25, 28.21], [3.94, 9.02, 28.2], [-4.25, 5.93, 50.29], [-6.94, 6.38, 50.0], [-2.53, 5.2, 49.65], [-5.44, 6.5, 49.27], [-5.17, 8.08, 48.67], [-2.47, 6.49, 48.24], [-5.32, 5.76, 47.61], [-6.1, 4.3, 46.93], [-5.14, 7.53, 46.45], [3.41, 9.24, 46.13], [-3.23, 7.68, 45.96], [-2.96, 4.76, 45.09], [-5.4, 6.09, 44.9], [-7.35, 6.33, 44.62], [-4.24, 5.17, 44.06], [-4.94, 3.66, 43.36], [-3.71, 6.0, 42.75], [-3.27, 8.77, 42.62], [1.26, 1.32, 41.78], [-3.71, 7.33, 41.31], [-5.65, 7.27, 41.08], [2.37, 9.85, 40.79], [-3.45, 8.98, 40.06], [-3.84, 5.61, 39.76], [-5.78, 5.56, 39.53], [-2.34, 5.62, 39.07], [2.18, 10.07, 38.23], [-5.78, 6.9, 38.1], [3.86, 3.28, 37.48], [-5.26, 7.72, 36.78], [2.06, 9.53, 36.23], [-4.1, 6.8, 35.94], [-4.44, 3.65, 35.76], [-6.27, 5.23, 34.94], [-2.39, 5.08, 34.72], [-4.35, 5.32, 34.56], [-3.46, 8.42, 33.84], [-4.15, 6.85, 33.21], [-6.88, 6.6, 32.71], [-4.19, 4.57, 31.8], [-4.06, 6.2, 31.5], [3.55, 8.95, 30.77], [-2.59, 6.46, 30.7], [-5.3, 6.71, 30.45], [-0.05, 8.9, 50.29], [-2.74, 9.36, 50.0], [1.67, 8.18, 49.65], [-1.24, 9.47, 49.27], [-0.96, 11.05, 48.67], [1.74, 9.47, 48.24], [-1.11, 8.73, 47.61], [-1.9, 7.27, 46.93], [-0.94, 10.51, 46.45], [-0.79, 6.26, 46.13], [0.97, 10.65, 45.96], [1.24, 7.73, 45.09], [-1.2, 9.06, 44.9], [-3.14, 9.31, 44.62], [-0.03, 8.14, 44.06], [-0.73, 6.63, 43.36], [0.49, 8.97, 42.75], [-7.48, 5.79, 42.62], [5.46, 4.3, 41.78], [0.49, 10.3, 41.31], [-1.44, 10.24, 41.08], [-1.83, 6.88, 40.79], [-7.66, 6.01, 40.06], [0.36, 8.58, 39.76], [-1.57, 8.54, 39.53], [1.86, 8.59, 39.07], [-2.02, 7.1, 38.23], [-1.58, 9.87, 38.1], [-0.34, 0.31, 37.48], [-1.05, 10.7, 36.78], [-2.14, 6.56, 36.23], [0.06, 9.72, 35.95], [-0.23, 6.65, 35.76], [-2.08, 8.14, 34.77], [1.79, 8.11, 34.69], [-0.16, 8.37, 34.37], [-7.53, 5.72, 33.92], [0.11, 10.22, 33.22], [-3.0, 9.08, 32.42], [-0.2, 7.9, 32.22], [0.14, 9.47, 31.58], [-0.72, 6.32, 31.24], [1.62, 9.58, 30.84], [-1.04, 10.19, 30.61], [6.25, 7.41, 50.29], [3.57, 7.87, 50.0], [-0.43, 0.75, 49.65], [5.07, 7.98, 49.27], [-3.07, 3.62, 48.67], [-0.37, 2.04, 48.24], [5.19, 7.25, 47.61], [4.41, 5.79, 46.93], [-3.04, 3.08, 46.45], [5.51, 4.78, 46.13], [-1.13, 3.22, 45.96], [7.54, 6.25, 45.09], [5.11, 7.57, 44.9], [3.16, 7.82, 44.62], [6.27, 6.66, 44.06], [5.57, 5.15, 43.36], [-1.61, 1.54, 42.75], [-1.17, 4.31, 42.62], [3.36, 8.75, 41.78], [-1.61, 2.87, 41.31], [-3.55, 2.81, 41.08], [4.47, 5.39, 40.79], [-1.35, 4.52, 40.06], [6.67, 7.1, 39.76], [4.73, 7.05, 39.53], [-0.24, 1.16, 39.07], [4.29, 5.61, 38.23], [4.73, 8.38, 38.1], [-2.44, 4.77, 37.48], [-3.15, 3.26, 36.78], [4.16, 5.07, 36.23], [-2.03, 2.3, 35.96], [6.06, 5.15, 35.77], [4.2, 6.7, 34.81], [-0.29, 0.7, 34.75], [6.14, 6.78, 34.48], [-1.31, 4.09, 33.85], [-2.1, 2.62, 33.21], [3.34, 7.88, 32.47], [6.1, 6.07, 32.5], [-1.98, 1.61, 31.7], [5.55, 4.64, 31.26], [-0.49, 1.54, 30.95], [5.27, 7.82, 30.55], [2.05, 4.44, 50.29], [-0.64, 4.9, 50.0], [3.77, 3.72, 49.65], [0.86, 5.01, 49.27], [1.14, 6.59, 48.67], [3.84, 5.01, 48.24], [0.99, 4.27, 47.61], [0.2, 2.82, 46.93], [1.17, 6.05, 46.45], [1.31, 1.81, 46.13], [3.07, 6.19, 45.96], [3.34, 3.28, 45.09], [0.9, 4.6, 44.9], [-1.04, 4.85, 44.62], [2.07, 3.68, 44.06], [1.37, 2.17, 43.36], [2.6, 4.51, 42.75], [3.03, 7.28, 42.62], [-0.84, 5.78, 41.78], [2.59, 5.84, 41.31], [0.66, 5.79, 41.08], [0.27, 2.42, 40.79], [2.85, 7.49, 40.06], [2.46, 4.13, 39.76], [0.53, 4.08, 39.53], [3.96, 4.13, 39.07], [0.08, 2.64, 38.23], [0.53, 5.41, 38.1], [1.76, 7.74, 37.48], [1.05, 6.24, 36.78], [-0.04, 2.1, 36.23], [2.19, 5.27, 35.97], [1.87, 2.21, 35.78], [0.03, 3.68, 34.8], [3.9, 3.56, 34.64], [1.95, 3.91, 34.49], [2.88, 7.11, 33.83], [2.11, 5.57, 33.23], [-0.76, 4.91, 32.54], [1.91, 3.39, 31.77], [2.2, 5.01, 31.5], [1.44, 1.68, 31.02], [3.73, 5.22, 30.83], [1.06, 5.78, 30.51]], "largest_force_eV_per_A": 0.019}, "notes_on_the_results": {"warnings": ["Spin–orbit coupling may close or invert PbS's gap, so its edges may be out by a few tenths of an eV.", "In r²SCAN's narrower gaps the two crystals' bands overlap, so charge that passes between them may make the offsets too small.", "In the joined cell, through much of the slab of Mg₂V₂O₇, some distances between neighbours have changed by about 0.3 Å beyond any strain, so it may no longer have the structure that is named.", "The comparison with measurements had no search of the whole zone, and took every spin–orbit shift from r²SCAN, so it doesn't test how the edges of PbS are found here."]}, "run_times": ["structure search with the learned potential PET-MAD and D3 (264 atoms): 610 s on 16 vCPUs (AMD EPYC).", "r²SCAN+rVV10 potentials and edges of a bulk crystal in our DFT code, 2 runs (2 to 22 atoms): 5 to 8 s each on 16 vCPUs (AMD EPYC).", "HSE06 band edges of a bulk crystal in our DFT code, 2 runs (2 to 22 atoms): 8 to 21 s each on 16 vCPUs (AMD EPYC, Intel Xeon).", "r²SCAN+rVV10 relaxation of a slab in our DFT code, 3 runs (88 to 264 atoms): 111 to 1,402 s each on 16 vCPUs (Intel Xeon).", "r²SCAN+rVV10 single point of a slab in our DFT code, 3 runs (88 to 264 atoms): 138 to 377 s each on 16 vCPUs (Intel Xeon).", "HSE06 band edges of PbS, at listed points and over the zone, in our DFT code (2 atoms): 9 s on 16 vCPUs (AMD EPYC).", "HSE06 band edges of PbS over the zone, without and with spin–orbit coupling, each started from r²SCAN, in our DFT code (2 atoms): 54 s on 16 vCPUs (Intel Xeon).", "HSE06 band edges of Mg₂V₂O₇, at listed points and over the zone, in our DFT code (22 atoms): 26 s on 16 vCPUs (AMD EPYC)."]}